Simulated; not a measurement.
{"formula": "MgZrP", "space_group": "P4/nmm", "property": "orbital make-up of the electronic states", "method": {"name": "r²SCAN, with Löwdin's projections of the states", "program": "our DFT code", "known_error": "In our tests on 61 crystals, our DFT code and VASP agreed within 0.05 eV on a centre and 1 point on a share nine times in ten, but another choice of orbitals often changes a share by 10 to 60% of itself, and typically moves a centre by 0.1 eV, or by 0.3 for an early metal's d and 0.7 for a metal's p."}, "notes": ["Our DFT code projects the states on free atoms' orbitals, made orthogonal by Löwdin's method, and our own script averages over energy, so counts and shares are approximate.", "A shell's centre is the mean energy of the middle 80% of its filled states, over all its element's atoms, and its marks are the means around their 10% and 90% points. Its count includes its share of the bonds, so a formally empty shell has one too.", "Energies are from the Fermi level, and states are counted down to −17 eV. A shell may have gaps between its marks, so its centre is a mean and needn't be a level. Weight in a distant band can pull a mark far out, and the centre too.", "Densities of states are of both spins, and are converged to about 5%, except beside narrow peaks and in dips. Those at the Fermi level are averaged over about 0.1 eV, so beside a steep edge they take in its tail.", "The rest of the states lies in shells that aren't named, such as most elements' outer s, or in no orbital, as between the atoms. Most metals' empty p shells aren't projected on, so their neighbours' counts and shares take in part of that weight."], "structure": {"origin_choice": 2, "cell": {"a": 4.084, "c": 6.869}, "sites": [["Mg", "2c", 0.25, 0.25, 0.3514], ["Zr", "2a", 0.75, 0.25, 0], ["P", "2c", 0.25, 0.25, 0.7248]], "relaxed_in": "r²SCAN", "starting_structure": "a guess, made by putting other elements into a known structure and scaling its cell"}, "values": {"filled_shells": {"Zr 4d": {"electrons_per_atom": 3.4, "centre_eV": -1.88, "lower_mark_eV": -5.7, "upper_mark_eV": -0.4}, "P 3p": {"electrons_per_atom": 4.3, "centre_eV": -3.54, "lower_mark_eV": -5.2, "upper_mark_eV": -1.8}}, "states_at_the_fermi_level_per_eV_per_atom": 0.17, "mean_states_per_eV_per_atom_in_ranges_from_the_fermi_level": {"−1.5 to 0 eV": 0.57, "−0.3 to 0 eV": 0.25, "0 to 0.3 eV": 0.15, "0 to 1.5 eV": 0.2}, "shares_at_the_fermi_level_percent": {"Zr 4d": 87, "P 3p": 4, "the rest": 9}, "states_at_the_fermi_level_per_eV_per_atom_of_its_element": {"Zr 4d": 0.44, "P 3p": 0.019}}, "ground_state": {"method": "r²SCAN", "program": "our DFT code", "energy_above_hull_meV_per_atom": 219, "magnetic_order": "none"}, "notes_on_the_results": {"notes": ["Within 1.5 eV of the Fermi level the density of states, per eV and atom and averaged over about 0.1 eV, is highest (1.01) at −0.50 eV. It stays above half of that from −0.83 to −0.33 eV. Within 1.5 eV of the Fermi level it is lowest (0.14) at +0.65 eV."]}, "run_times": {"this_property": ["Our DFT code, r²SCAN single point with density of states (6 atoms, 405 k-points, 2,560-point k-mesh for the density of states): 25 s on 4 vCPUs (AMD EPYC)."]}}